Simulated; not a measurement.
{"reaction": "MoO2F2 + SiCl3 → MoO2F + SiCl3F", "what": "Abstraction in the gas: SiCl3 takes F from Mo.", "about": "One reaction of two uncharged molecules in the gas. The first is a precursor for atomic layer or chemical vapour deposition, a fragment of one or the product of its earlier exchanges, and the other a co-reactant, etchant, by-product or radical that it may meet. Such reactions run where doses overlap, and are only analogues of those on a surface. The reaction was listed by rule, so the same pair may react faster in another way, and its molecules may never have been made. Each is taken as a monomer, though some, such as BH3 and many of Al's, dimerise. Formulas show which atoms are joined, and no multiple bonds.", "method": {"program": "PySCF 2.15.1, in Gaussian basis sets with density fitting. Elements beyond Kr have scalar-relativistic core potentials, and lighter ones no relativity.", "search": "The learned potential OrbMol-v2 searched each molecule's shapes, conformers and spins. It sought the path from random guesses with the bonds half made, and by drawing the free molecules together, and followed each saddle down on both sides. Isomers of one complex are taken to interconvert freely.", "structures": "The lowest few forms of each molecule and the lowest path's saddles were relaxed in ωB97X-D3(BJ), in def2-TZVP with def2-SVP on C and H. So were that path's intermediates, and the reactants' complex and the deepest one where the potential binds them by over 34 kJ/mol, in one whole spin. That functional also gave the harmonic vibrations (by finite differences), the dipoles, the Mayer bond orders and the Hirshfeld charges, whose free atoms are spherical, spin-restricted Hartree–Fock ones.", "energies": "Single points on those structures in def2-TZVPD, with no counterpoise correction. ωB97M-V is the main method, and each molecule has the spin that is lowest in it. Open shells are unrestricted, and so is a singlet saddle, pair's complex or molecule with a partly filled d shell, where ωB97X-D3(BJ) finds that lower. Those states were tested for stability only in that functional, from which the others start. The d⁰ molecules of Cr, Ru and Os were tested too, unless a doubt says otherwise, but are taken as open shells only where all four functionals prefer that by 8 kJ/mol or more, since exact exchange favours it. Other singlet molecules are restricted and untested. r²SCAN has no exact exchange, and usually puts barriers too low. Spin–orbit coupling is left out, but for the levels of free O, OH and halogen atoms, which are from separate first-order PBE0 runs in our DFT code.", "CCSD(T)": "On restricted Hartree–Fock orbitals with a frozen core, in def2-TZVPP, plus MP2's change on going to def2-QZVPP. It isn't extrapolated to a complete basis. Transition metals' outer s and p shells, and the d shells of Ga to Br and In to I, are correlated in these valence bases with no counterpoise correction, which overbinds their saddles and complexes (by up to 26 kJ/mol, or 39%, in a few tests in MP2).", "thermal_terms": "Ideal gases at 1 bar, of rigid rotors with unscaled harmonic vibrations, each in one conformer. The entropy of modes under about 100 cm⁻¹ is damped by Grimme's formula. All the methods share these terms.", "rates": "Transition-state theory from the free reactants over each saddle, with Eckart's tunnelling. That is in series with their meeting, as hard spheres 5 Å across, and with the products' parting, by detailed balance with such a meeting (or for a single product, with its falling apart at kT/h). They're forward rates, in the limit of high pressure, with any complex in a steady state. An error of 10 kJ/mol changes one eightfold at 300 °C. The shared entropies' error can be tenfold too, and isn't in the spread."}, "known_errors": ["Against measurements on small molecules, ωB97M-V missed three of our five marks. Its reaction enthalpies are off by 7 kJ/mol on average (8%) in 27 cases with no transition metal, which passed, and by 20 (24%) in 14 with one, which missed. Its 16 rates of abstraction are off threefold on average, which passed. Its 12 other rates are off twentyfold, and their changes between like cases by 106%, which missed. The worst are its only two of transition metals: Ti(NMe2)4 with NH3 is ten million times too slow, for no known reason, and Fe(CO)4 with H2, which changes spin, 20,000 times too fast. Its 20 activation energies are off by 7 kJ/mol (42%), which missed. In that order CCSD(T), which lacks that Ti case, is off by 6%, 16%, elevenfold, eightfold and 21%. Four more cases have no calculated rate. Nearly all the rates are of silanes and germanes, and none is of Mo, W, Ru, Rh or Ir, nor of an exchange between centres, a silylation, an addition to an oxo or a transfer of O.", "In 47 random cases with a rate, most of them small, a separate search from other random starts gave one over ten times higher in 1 (2%), by 300,000 times, and over ten times lower in 2.", "DFT refines only the potential's lowest saddle for a stage, unless that fails. "], "molecules": {"MoO2F2": {"spin": "singlet", "reacting_bonds": ["Mo–F 1.84 Å, order 0.82"], "charges_e": ["Mo +1.10"], "dipole_D": 0.82, "symmetry_number": 2}, "SiCl3": {"spin": "doublet", "dipole_D": 0.59, "symmetry_number": 3}, "MoO2F": {"spin": "doublet", "charges_e": ["Mo +0.95"], "dipole_D": 2.05, "symmetry_number": 1}, "SiCl3F": {"spin": "singlet", "reacting_bonds": ["Si–F 1.58 Å, order 1.18"], "charges_e": ["Si +0.42"], "dipole_D": 0.54, "symmetry_number": 3}}, "reaction_enthalpy_at_298_K_kJ_mol": {"ωB97M-V": -108.9, "PW6B95-D3(BJ)": -89.7, "PBE0-D3(BJ)": -79.9, "r²SCAN-D4": -62.4, "CCSD(T)": -107.4, "range": "46.5 kJ/mol, 52% of their mean size", "signs": "agree"}, "of_which_zero_point_kJ_mol": 0.6, "reaction_entropy_at_298_K_J_mol_K": 5.9, "ωB97M-V_reaction_free_energy_at_1_bar_kJ_mol": {"100 °C": -111.0, "200 °C": -111.5, "300 °C": -111.9, "400 °C": -112.3}, "paths": [{"whole_spin": "doublet", "tries": 264, "path": "The lowest found. A lower one may exist.", "stages": [{"saddle_between": "the reactants' complex and the products' complex, by descents in DFT", "imaginary_mode_cm-1": "138i", "enthalpy_over_the_free_reactants_at_298_K_kJ_mol": {"ωB97M-V": 1.1, "PW6B95-D3(BJ)": -1.5, "PBE0-D3(BJ)": 1.7, "r²SCAN-D4": 2.2, "CCSD(T)": 3.4, "range": "4.9 kJ/mol, of values near zero", "signs": "too near zero to tell"}, "of_which_zero_point_kJ_mol": 1.9, "entropy_at_298_K_J_mol_K": -175.0, "parting": ["Mo–F 1.97 Å, order 0.53"], "forming": ["Si–F 2.22 Å, order 0.28"], "other_bonds_between_the_two": ["Mo–Si 2.72 Å, order 0.45"], "charge_on_the_first_reactants_atoms_e": -0.15, "spin_on_them": 0.53, "structure_Å": "Mo 0.00 0.00 0.00; F -0.89 1.38 1.09; F -1.47 -0.08 -1.13; O 1.36 0.46 -0.84; O 0.27 -1.48 0.72; Cl 2.81 0.29 2.35; Si 1.01 1.21 2.22; Cl -0.07 0.76 3.85; Cl 1.30 3.17 1.93"}], "lowest_complexes_found": [{"what": "the products' complex", "enthalpy_over_the_free_reactants_at_298_K_kJ_mol": {"ωB97M-V": -124.1, "PW6B95-D3(BJ)": -105.5, "PBE0-D3(BJ)": -94.6, "r²SCAN-D4": -73.3, "range": "50.8 kJ/mol, 51% of their mean size", "signs": "agree"}, "entropy_at_298_K_J_mol_K": -145.3, "parting": ["Mo–F 3.95 Å, order 0.00"], "forming": ["Si–F 1.57 Å, order 1.24"], "other_bonds_between_the_two": ["Mo–Cl 2.62 Å, order 0.35"], "charge_on_the_first_reactants_atoms_e": -0.43, "spin_on_them": 0.92}]}], "rates": {"°C": [100, 200, 300, 400], "log10_rate_constant_cm3_per_molecule_and_s": {"ωB97M-V": [-15.8, -15.7, -15.6, -15.5], "PW6B95-D3(BJ)": [-15.5, -15.4, -15.4, -15.3], "PBE0-D3(BJ)": [-15.9, -15.8, -15.7, -15.6], "r²SCAN-D4": [-16.0, -15.8, -15.7, -15.6], "CCSD(T)": [-16.1, -16.0, -15.8, -15.7], "range": [0.6, 0.6, 0.4, 0.4]}, "ωB97M-V_log10_chance_per_collision": [-6.2, -6.2, -6.1, -6.0], "ωB97M-V_limited_at_300_°C_by": "a saddle", "ωB97M-V_tunnelling_factor_at_the_highest_saddle": [1.0, 1.0, 1.0, 1.0]}, "doubts": ["Some of these results are doubtful; see the notes after them."], "notes_on_the_results": {"doubts": ["Its highest saddle lies below the free reactants in electronic energy, where transition-state theory overstates the rate. No barrier was sought on the way into the complex before it."]}, "run_times": ["search over shapes, conformers and spins, with the learned potential OrbMol-v2, 4 runs (4 to 5 atoms): 13 to 20 s each on 4 vCPUs (AMD EPYC).", "ωB97X-D3(BJ) relaxations and vibrations, and single points in four functionals, in PySCF, 2 runs (5 atoms): 98 to 117 s each on 8 vCPUs (AMD EPYC).", "ωB97X-D3(BJ) relaxations and vibrations, and single points in four functionals, in PySCF (4 atoms): 217 s on 4 vCPUs (AMD EPYC).", "ωB97X-D3(BJ) relaxations and vibrations, and single points in four functionals, in PySCF (4 atoms): 247 s on 16 vCPUs (Intel Xeon).", "search for a reaction's path, with the learned potential OrbMol-v2, 2 runs (9 atoms): 147 to 341 s each on 16 vCPUs (AMD EPYC).", "ωB97X-D3(BJ) saddle search and vibrations, and single points in four functionals, in PySCF (9 atoms): 3,444 s on 16 vCPUs (Intel Xeon).", "ωB97X-D3(BJ) relaxation of a complex, its vibrations, and single points in four functionals, in PySCF, 2 runs (9 atoms): 1,402 to 1,487 s each on 16 vCPUs (AMD EPYC).", "CCSD(T) in a triple-zeta basis, and MP2 in that and a quadruple-zeta one, in PySCF (9 atoms): 10,419 s on 32 vCPUs (AMD EPYC).", "CCSD(T) in a triple-zeta basis, and MP2 in that and a quadruple-zeta one, in PySCF, 4 runs (4 to 5 atoms): 209 to 348 s each on 8 vCPUs (AMD EPYC)."]}